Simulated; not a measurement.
{"material": "Pm-3m TiRu(110) on P6₃/mmc MoTe₂(0001)", "family": "metals on semiconductors and insulators", "design": {"substrate": "MoTe2", "film": "TiRu", "fit": 1}, "method": "One abrupt interface between two stoichiometric slabs in vacuum, at 0 K, with the film strained to the substrate. Indices are on the axes of each space group's standard setting. Each crystal was relaxed beforehand in r²SCAN+rVV10 in VASP. The learned potential PET-MAD ranked its faces and endings, and with D3 chose the arrangement, and but for magnetic metals and some other magnets set the film's thinning and inner displacements and each slab's far face, which DFT holds as they are. r²SCAN+rVV10 in our DFT code (PAW, 480 eV, dipole correction) relaxed up to 6 Å on each side of the interface, and the same atoms of each slab alone, for up to three pairs of endings. The values are those of the pair with the highest work of separation less the cost of its two cuts, which is the potential's less what the bare slabs gain in DFT. Band edges are those of the unstrained bulk crystals in HSE06, plus any spin–orbit shift from r²SCAN in VASP, lined up by the atoms' potentials in each slab's middle, and followed to the interface along any field there.", "check_against_measurements": {"summary": "The barriers were compared with published measurements on 249 pairs, whatever face was measured and with a pair's two barriers related by its measured gap, and were 0.45 eV off for electrons and 0.53 for holes (root mean square), with the largest misses on wide gaps. Their differences between two substrates under one metal beat predicting none, though for electrons only narrowly without the gaps of over 5 eV, but those between two metals on one substrate didn't: they were 0.44 eV off against 0.38, though 70% of those measured at 0.2 eV or more had the right sign. The works were compared with those of 62 pairs, mostly from liquid drops on ceramics or glass and then raised by 28% (the median by which the solid metals' calculated surface energies exceed their liquids' measured surface tensions), and were 0.76 J/m² too high on average, most of all on nitrides, SiC and diamond, and their differences were worse than predicting none (1.04 against 0.54 J/m²). The dipole is unchecked. Where two metals' barriers were calculated to differ by 0.65 eV or more, the measured difference was typically a third of that, so a ranking of metals is the calculation's, and may not hold in real contacts. The 25 electron barriers that were calculated at 0.6 eV or less, with 1.5 eV or more for holes, were 0.5 eV too low on average. About a fifth of the library was added after this comparison: most of its magnets, ordered alloys and semimetals, every crystal of over 24 atoms, and those with Pr, Nd or a noble gas. Eleven electron barriers with those metals, seven of them Cr's, were then 0.77 eV off, or 0.43 without Cr on BN, which was 2.2 eV too low. Three more were stopped unfinished.", "properties": {"electron barrier": {"bar": "missed, with an error in a change of substrate of 0.63 eV, against a bar of 0.40 and 1.31 for predicting no change", "least_change_taken_as_resolved": "0.65 eV"}, "hole barrier": {"bar": "missed, with an error in a change of substrate of 0.80 eV, against a bar of 0.40 and 1.71 for predicting no change", "least_change_taken_as_resolved": "0.8 eV"}}, "failed": {"a barrier's change between two metals on one substrate": "an error of 0.44 eV, against a bar of 0.40 and 0.38 for predicting no change", "work of separation": "an error in a change of 1.04 J/m², against a bar of 0.45 and 0.54 for predicting no change"}}, "known_limit": "Against measurements of liquid metals on crystals with a gap, this method's works of separation did worse than predicting no change. They are those of ideal, clean faces, and can be many times the measured ones, above all on diamond, SiC and nitrides.", "warnings": ["Nothing tests how far the two crystals would react in time, or whether this interface could be grown. Other faces, endings or oxygen contents can give very different values."], "substrate": {"formula": "MoTe2", "space_group": "P6_3/mmc", "lattice_lengths_A": [3.546, 3.546, 14.239], "face": "(0001)", "cells_in_the_ending": 1, "outer_planes_before_relaxing": "Te, Mo at 1.8 Å", "on_the_relaxed_bare_face": "each element's outermost atom lies at a depth of 0.0 Å for Te and 1.8 Å for Mo", "hse06_gap_eV": 1.21, "r2scan_rvv10_gap_without_spin_orbit_coupling_eV": 0.9, "spin_orbit_coupling_included": true, "bare_ionisation_energy_eV": 5.14, "bare_electron_affinity_eV": 3.93}, "film": {"formula": "TiRu", "space_group": "Pm-3m", "lattice_lengths_A": [3.064, 3.064, 3.064], "face": "(110)", "cells_in_the_ending": 1, "outer_planes_before_relaxing": "TiRu, TiRu at 2.2 Å", "on_the_relaxed_bare_face": "each element's outermost atom lies at a depth of 0.0 Å for Ti and 0.1 Å for Ru", "note": "The lattice lengths are the unstrained crystal's, and the bare levels the strained film's.", "bare_work_function_eV": 4.56}, "fit": "4 cells of TiRu(110) on 5 of MoTe₂(0001), with [001] along [1-100], in 54.4 Å² and 108 atoms; the film is strained by +2.3% and +0.2% in the plane and −1.1% along its normal", "values": {"electron_barrier_eV": 0.31, "hole_barrier_eV": 0.9, "work_of_separation_J_per_m2": 1.62, "shortest_distance_across_A": 2.58, "interface_dipole_eV": 0.32}, "standard_errors": {}, "definitions": {"electron_barrier_eV": "The substrate's conduction edge less the Fermi level.", "hole_barrier_eV": "The Fermi level less the substrate's valence edge.", "work_of_separation_J_per_m2": "The energy to part the interface into two relaxed slabs, with the film still strained.", "shortest_distance_across_A": "The shortest distance between an atom of the substrate and one of the film.", "interface_dipole_eV": "How far joining raises the film's levels against the substrate's, from where a common vacuum level puts them."}, "search": ["the learned potential PET-MAD, with D3's dispersion, relaxed 32 placings, and has a work of separation of 2.02 J/m² for this one", "MoTe₂ ends, before relaxing and in one cell of its face, in Te, Mo at 1.8 Å", "TiRu ends, before relaxing and in one cell of its face, in TiRu, TiRu at 2.2 Å"], "other_endings": [], "bonding": "shortest distance across 2.58 Å (Ru–Te, the film's atom first); contacts within 1.17 times their covalent radii and 0.7 Å of both atoms' shortest: Ru–Te 9.2 per nm² at 2.58–3.14 Å, Ti–Te 11.0 per nm² at 2.78–3.12 Å", "structure": {"cell_A": [[0.0, 6.142, 0.0], [-8.865, -3.071, 0.0], [0.0, 0.0, 51.2]], "symbols": "Te Mo Te Te Mo Te Te Mo Te Te Mo Te Te Mo Te Te Mo Te Te Mo Te Te Mo Te Te Mo Te Te Mo Te Te Mo Te Te Mo Te Te Mo Te Te Mo Te Te Mo Te Te Mo Te Te Mo Te Te Mo Te Te Mo Te Te Mo Te Ti Ru Ti Ru Ti Ru Ti Ru Ti Ru Ti Ru Ti Ru Ti Ru Ti Ru Ti Ru Ti Ru Ti Ru Ti Ru Ti Ru Ti Ru Ti Ru Ti Ru Ti Ru Ti Ru Ti Ru Ti Ru Ti Ru Ti Ru Ti Ru", "substrate_atoms": 60, "positions_from_the_learned_potential_A": [[-5.32, 1.02, 6.63], [-7.1, 2.05, 8.42], [-5.32, 1.02, 10.22], [-7.09, 2.05, 13.7], [-5.32, 1.02, 15.49], [-7.09, 2.05, 17.29], [-5.32, 1.02, 20.82], [-7.09, 2.05, 22.61], [-5.32, 1.02, 24.41], [-7.07, 2.0, 28.02], [-5.16, 0.93, 29.71], [-7.07, 2.06, 31.33], [-1.78, 1.02, 6.63], [-3.55, 2.05, 8.42], [-1.78, 1.02, 10.22], [-3.55, 2.05, 13.7], [-1.77, 1.02, 15.49], [-3.55, 2.05, 17.29], [-1.77, 1.02, 20.82], [-3.55, 2.05, 22.61], [-1.77, 1.02, 24.41], [-3.49, 2.03, 27.9], [-1.7, 0.99, 29.66], [-3.42, 2.07, 31.48], [-3.55, 4.09, 6.63], [-5.33, -1.02, 8.42], [-3.55, 4.09, 10.22], [-5.32, -1.02, 13.7], [-3.55, 4.09, 15.49], [-5.32, -1.02, 17.29], [-3.55, 4.09, 20.82], [-5.32, -1.02, 22.61], [-3.55, 4.09, 24.41], [-5.28, -1.02, 27.83], [-3.56, 4.1, 29.66], [-5.34, -1.06, 31.56], [-7.1, -2.05, 6.63], [-0.01, 2.05, 8.42], [-7.1, -2.05, 10.22], [0.0, 2.05, 13.7], [-7.09, -2.05, 15.49], [0.0, 2.05, 17.29], [-7.09, -2.05, 20.82], [0.0, 2.05, 22.61], [-7.09, -2.05, 24.41], [-8.86, -1.03, 27.84], [-7.06, -1.91, 29.64], [-8.79, -1.06, 31.55], [-0.0, 4.09, 6.63], [-1.78, 5.12, 8.42], [-0.01, 4.09, 10.22], [-1.77, 5.12, 13.7], [0.0, 4.09, 15.49], [-1.77, 5.12, 17.29], [0.0, 4.09, 20.82], [-1.77, 5.12, 22.61], [0.0, 4.09, 24.41], [-1.77, 5.09, 27.88], [-0.12, 4.0, 29.71], [-1.84, 5.14, 31.5], [-7.08, 0.67, 44.57], [-0.43, 2.2, 44.4], [-0.43, 3.74, 42.48], [-7.08, -0.87, 42.41], [-7.08, 0.67, 40.29], [-0.43, 2.21, 40.26], [-0.42, 3.74, 38.17], [-7.08, -0.87, 38.15], [-7.08, 0.66, 35.97], [-0.43, 2.21, 35.99], [-0.41, 3.76, 33.83], [-7.08, -0.88, 33.94], [-2.64, 0.67, 44.57], [-4.86, -0.87, 44.4], [-4.86, 0.67, 42.48], [-2.64, -0.87, 42.41], [-2.65, 0.67, 40.29], [-4.86, -0.86, 40.26], [-4.87, 0.67, 38.17], [-2.65, -0.87, 38.16], [-2.66, 0.67, 36.02], [-4.86, -0.86, 35.99], [-4.88, 0.7, 33.82], [-2.62, -0.86, 34.0], [-7.08, -2.4, 44.57], [-0.43, 5.27, 44.4], [-0.43, 0.67, 42.48], [-7.08, 2.21, 42.41], [-7.08, -2.4, 40.29], [-0.43, 5.28, 40.26], [-0.43, 0.67, 38.17], [-7.08, 2.2, 38.16], [-7.08, -2.4, 35.99], [-0.41, 5.27, 36.0], [-0.46, 0.66, 33.92], [-7.07, 2.19, 33.93], [-2.64, 3.74, 44.57], [-4.86, 2.2, 44.4], [-4.86, 3.74, 42.48], [-2.64, 2.21, 42.41], [-2.65, 3.74, 40.29], [-4.86, 2.21, 40.26], [-4.87, 3.74, 38.17], [-2.64, 2.21, 38.16], [-2.63, 3.74, 36.02], [-4.87, 2.2, 36.0], [-4.83, 3.74, 33.93], [-2.67, 2.21, 34.0]], "relaxed_positions_A": [[-5.32, 1.02, 6.63], [-7.1, 2.05, 8.42], [-5.32, 1.02, 10.22], [-7.09, 2.05, 13.7], [-5.32, 1.02, 15.49], [-7.09, 2.05, 17.29], [-5.32, 1.02, 20.82], [-7.09, 2.05, 22.61], [-5.32, 1.02, 24.41], [-7.08, 1.95, 27.94], [-5.27, 0.95, 29.73], [-7.08, 2.03, 31.45], [-1.78, 1.02, 6.63], [-3.55, 2.05, 8.42], [-1.78, 1.02, 10.22], [-3.55, 2.05, 13.7], [-1.77, 1.02, 15.49], [-3.55, 2.05, 17.29], [-1.77, 1.02, 20.82], [-3.55, 2.05, 22.61], [-1.77, 1.02, 24.41], [-3.55, 1.96, 27.87], [-1.76, 0.96, 29.62], [-3.44, 2.03, 31.47], [-3.55, 4.09, 6.63], [-5.33, -1.02, 8.42], [-3.55, 4.09, 10.22], [-5.32, -1.02, 13.7], [-3.55, 4.09, 15.49], [-5.32, -1.02, 17.29], [-3.55, 4.09, 20.82], [-5.32, -1.02, 22.61], [-3.55, 4.09, 24.41], [-5.3, -1.07, 27.86], [-3.54, 4.03, 29.62], [-5.33, -1.14, 31.49], [-7.1, -2.05, 6.63], [-0.01, 2.05, 8.42], [-7.1, -2.05, 10.22], [0.0, 2.05, 13.7], [-7.09, -2.05, 15.49], [0.0, 2.05, 17.29], [-7.09, -2.05, 20.82], [0.0, 2.05, 22.61], [-7.09, -2.05, 24.41], [-8.85, -1.07, 27.86], [-7.08, -2.09, 29.64], [-8.82, -1.14, 31.5], [-0.0, 4.09, 6.63], [-1.78, 5.12, 8.42], [-0.01, 4.09, 10.22], [-1.77, 5.12, 13.7], [0.0, 4.09, 15.49], [-1.77, 5.12, 17.29], [0.0, 4.09, 20.82], [-1.77, 5.12, 22.61], [0.0, 4.09, 24.41], [-1.74, 5.03, 27.87], [-0.03, 4.01, 29.73], [-1.85, 5.1, 31.47], [-7.08, 0.73, 44.64], [-0.43, 2.26, 44.48], [-0.43, 3.8, 42.56], [-7.08, -0.81, 42.49], [-7.08, 0.73, 40.36], [-0.43, 2.26, 40.34], [-0.43, 3.8, 38.23], [-7.08, -0.81, 38.22], [-7.08, 0.73, 36.09], [-0.45, 2.27, 36.07], [-0.42, 3.79, 33.92], [-7.08, -0.78, 34.07], [-2.65, 0.73, 44.64], [-4.86, -0.81, 44.48], [-4.86, 0.73, 42.56], [-2.65, -0.81, 42.49], [-2.65, 0.73, 40.36], [-4.86, -0.81, 40.34], [-4.86, 0.73, 38.23], [-2.65, -0.8, 38.22], [-2.65, 0.74, 36.09], [-4.84, -0.8, 36.07], [-4.88, 0.72, 33.92], [-2.66, -0.81, 34.01], [-7.08, -2.34, 44.64], [-0.43, 5.33, 44.48], [-0.43, 0.73, 42.56], [-7.08, 2.26, 42.49], [-7.08, -2.34, 40.36], [-0.43, 5.34, 40.34], [-0.43, 0.73, 38.23], [-7.08, 2.27, 38.23], [-7.08, -2.33, 36.1], [-0.43, 5.33, 36.08], [-0.43, 0.76, 33.98], [-7.08, 2.26, 34.02], [-2.65, 3.8, 44.64], [-4.86, 2.26, 44.48], [-4.86, 3.8, 42.56], [-2.65, 2.26, 42.49], [-2.65, 3.8, 40.36], [-4.86, 2.26, 40.34], [-4.86, 3.8, 38.23], [-2.64, 2.27, 38.22], [-2.64, 3.81, 36.09], [-4.87, 2.26, 36.08], [-4.86, 3.83, 33.98], [-2.63, 2.27, 34.01]], "largest_force_eV_per_A": 0.038}, "run_times": ["structure search with the learned potential PET-MAD and D3 (108 atoms): 126 s on 16 vCPUs (AMD EPYC).", "r²SCAN+rVV10 potentials and edges of a bulk crystal in our DFT code (6 atoms): 4 s on 16 vCPUs (AMD EPYC).", "HSE06 band edges of a bulk crystal in our DFT code (6 atoms): 31 s on 16 vCPUs (Intel Xeon).", "r²SCAN+rVV10 relaxation of a slab in our DFT code, 3 runs (48 to 108 atoms): 42 to 413 s each on 16 vCPUs (AMD EPYC, Intel Xeon).", "r²SCAN+rVV10 single point of a slab in our DFT code, 3 runs (48 to 108 atoms): 73 to 562 s each on 16 vCPUs (AMD EPYC, Intel Xeon)."]}